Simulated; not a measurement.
{"series": "Ordered monolayers: R = octyl; bare Ru(10-10); 3.49 molecules per nm²", "what_changes": "the head", "about": "These values are gathered from the members' own records, and the series may have further members that aren't given here. A pair of members is compared in the methods that have both. The methods disagree on it if two put it in opposite orders, each by more than any stated margin, and it's otherwise too close to tell if one is within that margin. Signs are counted likewise. A percentage is null where the mean size is within the margin. Agreement between methods doesn't show that they're right.", "quantities": [{"quantity": "the energy of the equation, per molecule, in eV", "methods_and_checks": ["Plane-wave PAW DFT in VASP 6.6.1, at 0 K with no vibrations. rev-vdW-DF2 relaxed the structures, and r²SCAN+rVV10, optB88-vdW and BEEF-vdW are single points on those. These calculations missed our marks against measured monolayers, as their changes of work function are off by 69 to 87%, mostly too negative, and their energies are unchecked. A second, harder search of 55 random layers found a packing over 0.1 eV lower for 3 of them, by up to 0.3 eV (16%). It moved their changes of work function, which depend strongly on the packing, by about 0.14 eV (12%) on average, and by up to 1.6 eV."], "members": [{"member": "R–COOH → RCOO* + ½ H₂", "rev-vdW-DF2": -2.37, "r²SCAN+rVV10": -2.52, "optB88-vdW": -2.71, "BEEF-vdW": -2.01}, {"member": "R–PO(OH)₂ → RPO₃H* + ½ H₂", "rev-vdW-DF2": -2.89, "r²SCAN+rVV10": -3.11, "optB88-vdW": -3.27, "BEEF-vdW": -2.34}, {"member": "R–SH → RS* + ½ H₂", "rev-vdW-DF2": -2.99, "r²SCAN+rVV10": -3.15, "optB88-vdW": -3.2, "BEEF-vdW": -2.43}], "agreement": {"margin": 0.1, "all methods": {"on_each_member's_sign": {"agree": 3, "disagree": 0}, "on_each_pair's_order": {"agree": 2, "disagree": 0, "too_close_to_tell": 1}}, "r²SCAN+rVV10 against rev-vdW-DF2": {"on_each_member's_sign": {"agree": 3, "disagree": 0}, "on_each_pair's_order": {"agree": 2, "disagree": 0, "too_close_to_tell": 1}, "mean_difference": -0.177, "mean_absolute_difference_as_percent_of_the_mean_size": 6.4, "mean_absolute_difference_in_changes_between_members_as_percent_of_their_mean_size": 11.3}, "optB88-vdW against rev-vdW-DF2": {"on_each_member's_sign": {"agree": 3, "disagree": 0}, "on_each_pair's_order": {"agree": 2, "disagree": 0, "too_close_to_tell": 1}, "mean_difference": -0.31, "mean_absolute_difference_as_percent_of_the_mean_size": 11.3, "mean_absolute_difference_in_changes_between_members_as_percent_of_their_mean_size": 27.4}, "BEEF-vdW against rev-vdW-DF2": {"on_each_member's_sign": {"agree": 3, "disagree": 0}, "on_each_pair's_order": {"agree": 2, "disagree": 0, "too_close_to_tell": 1}, "mean_difference": 0.49, "mean_absolute_difference_as_percent_of_the_mean_size": 17.8, "mean_absolute_difference_in_changes_between_members_as_percent_of_their_mean_size": 32.3}}}, {"quantity": "the change of work function, in eV", "methods_and_checks": ["Plane-wave PAW DFT in VASP 6.6.1, at 0 K with no vibrations. rev-vdW-DF2 relaxed the structures, and r²SCAN+rVV10, optB88-vdW and BEEF-vdW are single points on those. These calculations missed our marks against measured monolayers, as their changes of work function are off by 69 to 87%, mostly too negative, and their energies are unchecked. A second, harder search of 55 random layers found a packing over 0.1 eV lower for 3 of them, by up to 0.3 eV (16%). It moved their changes of work function, which depend strongly on the packing, by about 0.14 eV (12%) on average, and by up to 1.6 eV."], "members": [{"member": "R–COOH → RCOO* + ½ H₂", "rev-vdW-DF2": -1.23, "r²SCAN+rVV10": -1.2, "optB88-vdW": -1.19, "BEEF-vdW": -1.06}, {"member": "R–PO(OH)₂ → RPO₃H* + ½ H₂", "rev-vdW-DF2": -1.26, "r²SCAN+rVV10": -1.2, "optB88-vdW": -1.23, "BEEF-vdW": -1.09}, {"member": "R–SH → RS* + ½ H₂", "rev-vdW-DF2": -0.92, "r²SCAN+rVV10": -0.84, "optB88-vdW": -0.89, "BEEF-vdW": -0.76}], "agreement": {"margin": 0.3, "all methods": {"on_each_member's_sign": {"agree": 3, "disagree": 0}, "on_each_pair's_order": {"agree": 1, "disagree": 0, "too_close_to_tell": 2}}, "r²SCAN+rVV10 against rev-vdW-DF2": {"on_each_member's_sign": {"agree": 3, "disagree": 0}, "on_each_pair's_order": {"agree": 2, "disagree": 0, "too_close_to_tell": 1}, "mean_difference": 0.0567, "mean_absolute_difference_as_percent_of_the_mean_size": 5.0, "mean_absolute_difference_in_changes_between_members_as_percent_of_their_mean_size": null}, "optB88-vdW against rev-vdW-DF2": {"on_each_member's_sign": {"agree": 3, "disagree": 0}, "on_each_pair's_order": {"agree": 1, "disagree": 0, "too_close_to_tell": 2}, "mean_difference": 0.0333, "mean_absolute_difference_as_percent_of_the_mean_size": 2.9, "mean_absolute_difference_in_changes_between_members_as_percent_of_their_mean_size": null}, "BEEF-vdW against rev-vdW-DF2": {"on_each_member's_sign": {"agree": 3, "disagree": 0}, "on_each_pair's_order": {"agree": 1, "disagree": 0, "too_close_to_tell": 2}, "mean_difference": 0.167, "mean_absolute_difference_as_percent_of_the_mean_size": 14.7, "mean_absolute_difference_in_changes_between_members_as_percent_of_their_mean_size": null}}}]}